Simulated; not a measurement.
{"formula": "Cs2Cu3ZnF12", "space_group": "R-3m", "property": "Bader charges", "method": {"name": "r²SCAN, with Bader's analysis of the density", "program": "our DFT code", "known_error": "In our tests on over 100 crystals, our DFT code's and VASP's mean charges of an element differed by 0.01 e in the median, and by about 0.3 e at most, in perchlorates, where our DFT code's match a calculation with all the electrons."}, "notes": ["A Bader charge is not an oxidation state: in a salt it's usually smaller, and in an alloy it also counts how the atoms share the space.", "Our own script averages the atoms' charges, and gives any maximum of the density on a bond between two like atoms of a non-metal or metalloid to those atoms.", "Electrons between the atoms, as in an electride, count as an atom's unless the density has a maximum there.", "The remaining notes are on the crystal's structure and ground state.", "Without a U, r²SCAN can turn an insulating oxide or halide with moments into a metal.", "r²SCAN can give a metal moments that are too large, or that the real one lacks, and can choose the wrong order."], "caution": "The crystal's structure or ground state is in some doubt; see the notes after the results.", "values": {"mean_charges_e": {"Cs": 0.95, "Cu": 1.67, "Zn": 1.55, "F": -0.71}, "mean_basin_volumes_Å3": {"Cs": 36.4, "Cu": 7.3, "Zn": 8.3, "F": 13.7}}, "structure": {"cell": {"a": 7.265, "c": 17.558}, "sites": [["Cs", "6c", 0, 0, 0.3762], ["Cu", "9d", 0.5, 0, 0.5], ["Zn", "3a", 0, 0, 0], ["F", "18h", 0.1279, 0.8721, 0.1861], ["F", "18h", 0.1343, 0.8657, 0.938]], "relaxed_in": "r²SCAN", "starting_structure": "a guess, made by putting other elements into another crystal's structure, and relaxing or resizing it with learned potentials"}, "ground_state": {"method": "r²SCAN", "program": "our DFT code", "energy_above_hull_meV_per_atom": 0, "magnetic_order": "ferrimagnetic", "kind_of_order_is_decided_in_this_method": false}, "notes_on_the_results": {"notes": ["The remaining notes are on the crystal's structure and ground state.", "The crystal's relaxation began in space group R-3 with 18 atoms in the primitive cell, and ended within 0.03 Å of the higher symmetry of space group R-3m.", "The magnetic order is undecided, since the lowest states are too close to rank with confidence.", "In its magnetic order, a distortion strains the crystal by up to 1.0% and shifts atoms by up to 0.02 Å, which is averaged out in the structure that is given.", "The ground state's Fermi level lies about 0.4 eV above a gap of about 0.4 eV, with 1 electron between them for every 18 atoms."]}, "run_times": {"this_property": ["Our DFT code, r²SCAN single point with Bader charges (18 atoms, 400 k-points, spin-polarised): 4.2 min on 16 vCPUs (Intel Xeon)."]}}